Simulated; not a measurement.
{"reaction": "WCl5 + SiHCl3 → W(SiCl3)Cl4 + HCl", "what": "Silylation in the gas: the SiCl3 of SiHCl3 takes the place of Cl on W, and that leaves with its H.", "about": "One reaction of two uncharged molecules in the gas. The first is a precursor for atomic layer or chemical vapour deposition, a fragment of one or the product of its earlier exchanges, and the other a co-reactant, etchant, by-product or radical that it may meet. Such reactions run where doses overlap, and are only analogues of those on a surface. The reaction was listed by rule, so the same pair may react faster in another way, and its molecules may never have been made. Each is taken as a monomer, though some, such as BH3 and many of Al's, dimerise. Formulas show which atoms are joined, and no multiple bonds.", "method": {"program": "PySCF 2.15.1, in Gaussian basis sets with density fitting. Elements beyond Kr have scalar-relativistic core potentials, and lighter ones no relativity.", "search": "The learned potential OrbMol-v2 searched each molecule's shapes, conformers and spins. It sought the path from random guesses with the bonds half made, and by drawing the free molecules together, and followed each saddle down on both sides. Isomers of one complex are taken to interconvert freely.", "structures": "The lowest few forms of each molecule and the lowest path's saddles were relaxed in ωB97X-D3(BJ), in def2-TZVP with def2-SVP on C and H. So were that path's intermediates, and the reactants' complex and the deepest one where the potential binds them by over 34 kJ/mol, in one whole spin. That functional also gave the harmonic vibrations (by finite differences), the dipoles, the Mayer bond orders and the Hirshfeld charges, whose free atoms are spherical, spin-restricted Hartree–Fock ones. A structure that is marked as repeated is ωB97X-V's instead, as are its vibrations.", "energies": "Single points on those structures in def2-TZVPD, with no counterpoise correction. ωB97M-V is the main method, and each molecule has the spin that is lowest in it. Open shells are unrestricted, and so is a singlet saddle, pair's complex or molecule with a partly filled d shell, where ωB97X-D3(BJ) finds that lower. Those states were tested for stability only in that functional, from which the others start. The d⁰ molecules of Cr, Ru and Os were tested too, unless a doubt says otherwise, but are taken as open shells only where all four functionals prefer that by 8 kJ/mol or more, since exact exchange favours it. Other singlet molecules are restricted and untested. r²SCAN has no exact exchange, and usually puts barriers too low. Spin–orbit coupling is left out, but for the levels of free O, OH and halogen atoms, which are from separate first-order PBE0 runs in our DFT code.", "CCSD(T)": "On restricted Hartree–Fock orbitals with a frozen core, in def2-TZVPP, plus MP2's change on going to def2-QZVPP. It isn't extrapolated to a complete basis. Transition metals' outer s and p shells, and the d shells of Ga to Br and In to I, are correlated in these valence bases with no counterpoise correction, which overbinds their saddles and complexes (by up to 26 kJ/mol, or 39%, in a few tests in MP2).", "thermal_terms": "Ideal gases at 1 bar, of rigid rotors with unscaled harmonic vibrations, each in one conformer. The entropy of modes under about 100 cm⁻¹ is damped by Grimme's formula. All the methods share these terms.", "rates": "Transition-state theory from the free reactants over each saddle, with Eckart's tunnelling. That is in series with their meeting, as hard spheres 5 Å across, and with the products' parting, by detailed balance with such a meeting (or for a single product, with its falling apart at kT/h). They're forward rates, in the limit of high pressure, with any complex in a steady state. An error of 10 kJ/mol changes one eightfold at 300 °C. The shared entropies' error can be tenfold too, and isn't in the spread."}, "known_errors": ["Against measurements on small molecules, ωB97M-V missed three of our five marks. Its reaction enthalpies are off by 7 kJ/mol on average (8%) in 27 cases with no transition metal, which passed, and by 20 (24%) in 14 with one, which missed. Its 16 rates of abstraction are off threefold on average, which passed. Its 12 other rates are off twentyfold, and their changes between like cases by 106%, which missed. The worst are its only two of transition metals: Ti(NMe2)4 with NH3 is ten million times too slow, for no known reason, and Fe(CO)4 with H2, which changes spin, 20,000 times too fast. Its 20 activation energies are off by 7 kJ/mol (42%), which missed. In that order CCSD(T), which lacks that Ti case, is off by 6%, 16%, elevenfold, eightfold and 21%. Four more cases have no calculated rate. Nearly all the rates are of silanes and germanes, and none is of Mo, W, Ru, Rh or Ir, nor of an exchange between centres, a silylation, an addition to an oxo or a transfer of O.", "In 47 random cases with a rate, most of them small, a separate search from other random starts gave one over ten times higher in 1 (2%), by 300,000 times, and over ten times lower in 2.", "DFT refines only the potential's lowest saddle for a stage, unless that fails. "], "molecules": {"WCl5": {"spin": "doublet", "reacting_bonds": ["W–Cl 2.30 Å, order 1.10"], "charges_e": ["W +0.51"], "dipole_D": 0.77, "symmetry_number": 6}, "SiHCl3": {"spin": "singlet", "reacting_bonds": ["H–Si 1.47 Å, order 0.94"], "dipole_D": 0.83, "symmetry_number": 3}, "W(SiCl3)Cl4": {"spin": "doublet", "reacting_bonds": ["W–Si 2.49 Å, order 0.86"], "charges_e": ["W +0.36"], "dipole_D": 1.17, "symmetry_number": 1}, "HCl": {"spin": "singlet", "reacting_bonds": ["H–Cl 1.28 Å, order 0.99"], "dipole_D": 1.26, "symmetry_number": 1}}, "reaction_enthalpy_at_298_K_kJ_mol": {"ωB97M-V": 72.4, "PW6B95-D3(BJ)": 68.9, "PBE0-D3(BJ)": 69.7, "r²SCAN-D4": 86.9, "CCSD(T)": 74.2, "range": "18.0 kJ/mol, 24% of their mean size", "signs": "agree"}, "of_which_zero_point_kJ_mol": -5.4, "reaction_entropy_at_298_K_J_mol_K": -19.6, "ωB97M-V_reaction_free_energy_at_1_bar_kJ_mol": {"100 °C": 80.1, "200 °C": 82.4, "300 °C": 84.6, "400 °C": 86.8}, "paths": [{"whole_spin": "doublet", "tries": 192, "path": "The lowest found. A lower one may exist.", "stages": [{"repeated": "So it was repeated in ωB97X-V, which gave any structure and vibrations here.", "saddle_between": "the reactants' complex and the products' complex, by descents in DFT", "imaginary_mode_cm-1": "862i", "enthalpy_over_the_free_reactants_at_298_K_kJ_mol": {"ωB97M-V": 135.4, "PW6B95-D3(BJ)": 121.2, "PBE0-D3(BJ)": 110.4, "r²SCAN-D4": 113.7, "range": "25.0 kJ/mol, 21% of their mean size", "signs": "agree"}, "of_which_zero_point_kJ_mol": -7.0, "entropy_at_298_K_J_mol_K": -161.5, "parting": ["W–Cl 2.55 Å, order 0.59", "H–Si 1.94 Å, order 0.21"], "forming": ["W–Si 2.80 Å, order 0.63", "H–Cl 1.53 Å, order 0.47"], "other_bonds_between_the_two": ["W–H 1.97 Å, order 0.21"], "charge_on_the_first_reactants_atoms_e": 0.02, "spin_on_them": 0.94, "structure_Å": "W 0.00 0.00 0.00; Cl 1.67 1.46 -0.40; Cl -0.30 -0.04 2.26; Cl -1.37 -1.81 -0.30; Cl -1.57 1.56 -0.40; Cl 1.89 -1.69 0.26; Cl -1.43 -0.14 -3.51; Si 0.33 -0.73 -2.69; H 1.21 -1.18 -1.02; Cl 0.57 -2.72 -3.09; Cl 1.83 0.26 -3.64"}]}], "rates": {"°C": [100, 200, 300, 400], "log10_rate_constant_cm3_per_molecule_and_s": {"ωB97M-V": [-33.7, -29.6, -26.9, -25.0], "PW6B95-D3(BJ)": [-31.7, -28.1, -25.7, -23.9], "PBE0-D3(BJ)": [-30.2, -26.9, -24.7, -23.1], "r²SCAN-D4": [-30.6, -27.2, -25.0, -23.3], "range": [3.5, 2.7, 2.2, 1.9]}, "ωB97M-V_log10_chance_per_collision": [-24.0, -20.0, -17.4, -15.5], "ωB97M-V_limited_at_300_°C_by": "a saddle", "ωB97M-V_tunnelling_factor_at_the_highest_saddle": [1.7, 1.4, 1.2, 1.2]}, "doubts": ["An open 5d shell has strong spin–orbit coupling, which is left out, and can move these energies by tens of kJ/mol."], "notes_on_the_results": {"doubts": ["In the product an atom bridges the metal and a Si (Si–Cl 2.09 Å, order 1.01), which its formula doesn't show."]}, "run_times": ["search over shapes, conformers and spins, with the learned potential OrbMol-v2, 4 runs (2 to 9 atoms): 10 to 28 s each on 4 vCPUs (AMD EPYC).", "ωB97X-D3(BJ) relaxations and vibrations, and single points in four functionals, in PySCF, 2 runs (6 to 9 atoms): 1,793 to 2,886 s each on 16 vCPUs (AMD EPYC).", "ωB97X-D3(BJ) relaxations and vibrations, and single points in four functionals, in PySCF (5 atoms): 83 s on 8 vCPUs (Intel Xeon).", "ωB97X-D3(BJ) relaxations and vibrations, and single points in four functionals, in PySCF (2 atoms): 8 s on 4 vCPUs (AMD EPYC).", "search for a reaction's path, with the learned potential OrbMol-v2, 2 runs (11 atoms): 288 to 304 s each on 16 vCPUs (AMD EPYC, Intel Xeon).", "ωB97X-D3(BJ) saddle search and vibrations, and single points in four functionals, in PySCF (11 atoms): 7,024 s on 16 vCPUs (AMD EPYC).", "ωB97X-V saddle search and vibrations, and single points in four functionals, in PySCF (11 atoms): 10,410 s on 32 vCPUs (AMD EPYC).", "CCSD(T) in a triple-zeta basis, and MP2 in that and a quadruple-zeta one, in PySCF (6 atoms): 5,439 s on 16 vCPUs (AMD EPYC).", "CCSD(T) in a triple-zeta basis, and MP2 in that and a quadruple-zeta one, in PySCF, 2 runs (2 to 5 atoms): 4 to 143 s each on 4 vCPUs (AMD EPYC).", "CCSD(T) in PySCF, with no result as it passed its time limit: 24,004 s on 32 vCPUs (AMD EPYC).", "CCSD(T) in a triple-zeta basis, and MP2 in that and a quadruple-zeta one, in PySCF (9 atoms): 23,675 s on 60 vCPUs (AMD EPYC)."]}